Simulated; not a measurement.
{"formula": "Ba3Pd4Al7", "space_group": "C2/m", "property": "orbital make-up of the electronic states", "method": {"name": "r²SCAN, with Löwdin's projections of the states", "program": "our DFT code", "known_error": "In our tests on 61 crystals, our DFT code and VASP agreed within 0.05 eV on a centre and 1 point on a share nine times in ten, but another choice of orbitals often changes a share by 10 to 60% of itself, and typically moves a centre by 0.1 eV, or by 0.3 for an early metal's d and 0.7 for a metal's p."}, "notes": ["Our DFT code projects the states on free atoms' orbitals, made orthogonal by Löwdin's method, and our own script averages over energy, so counts and shares are approximate.", "A shell's centre is the mean energy of the middle 80% of its filled states, over all its element's atoms, and its marks are the means around their 10% and 90% points. Its count includes its share of the bonds, so a formally empty shell has one too.", "Energies are from the Fermi level, and states are counted down to −12 eV, or −17 for Ba 5p and Al 3p. A shell may have gaps between its marks, so its centre is a mean and needn't be a level. Weight in a distant band can pull a mark far out, and the centre too.", "Densities of states are of both spins, and are converged to about 5%, except beside narrow peaks and in dips. Those at the Fermi level are averaged over about 0.1 eV, so beside a steep edge they take in its tail.", "The rest of the states lies in shells that aren't named, such as most elements' outer s, or in no orbital, as between the atoms. Most metals' empty p shells aren't projected on, so their neighbours' counts and shares take in part of that weight.", "The empty d shell of Ba is projected on for the shares, and not for the counts.", "The d shell of Ba is wide enough to take in part of the neighbours' states, so its weight at the Fermi level can be too high.", "These states are calculated without spin–orbit coupling, which would split Ba 5p."], "caution": "The crystal's structure or ground state is in some doubt; see the notes after the results.", "structure": {"cell": {"a": 16.859, "b": 4.387, "c": 11.257, "beta": 129.54}, "sites": [["Ba", "2a", 0, 0, 0], ["Ba", "4i", 0.2817, 0, 0.292], ["Pd", "4i", 0.1091, 0, 0.815], ["Pd", "4i", 0.3183, 0, 0.6018], ["Al", "2c", 0, 0, 0.5], ["Al", "4i", 0.1115, 0, 0.3999], ["Al", "4i", 0.3099, 0, 1.0144], ["Al", "4i", 0.5062, 0, 0.706]], "relaxed_in": "r²SCAN", "starting_structure": "a guess, made by putting other elements into a known structure and scaling its cell"}, "values": {"filled_shells": {"Ba 5p": {"electrons_per_atom": 6.0, "centre_eV": -13.73, "lower_mark_eV": -14.6, "upper_mark_eV": -12.8}, "Pd 4d": {"electrons_per_atom": 9.4, "centre_eV": -3.45, "lower_mark_eV": -4.8, "upper_mark_eV": -2.2}, "Al 3p": {"electrons_per_atom": 2.4, "centre_eV": -2.77, "lower_mark_eV": -6.8, "upper_mark_eV": -0.4}}, "states_at_the_fermi_level_per_eV_per_atom": 0.49, "mean_states_per_eV_per_atom_in_ranges_from_the_fermi_level": {"−1.5 to 0 eV": 0.5, "−0.3 to 0 eV": 0.54, "0 to 0.3 eV": 0.45, "0 to 1.5 eV": 0.41}, "shares_at_the_fermi_level_percent": {"Al 3p": 46, "Ba 5d": 28, "Pd 4d": 11, "the rest": 15}, "states_at_the_fermi_level_per_eV_per_atom_of_its_element": {"Ba 5d": 0.64, "Pd 4d": 0.19, "Al 3p": 0.46}}, "ground_state": {"method": "r²SCAN", "program": "our DFT code", "energy_above_hull_meV_per_atom": 103, "magnetic_order": "none"}, "notes_on_the_results": {"notes": ["Within 1.5 eV of the Fermi level the density of states, per eV and atom and averaged over about 0.1 eV, is highest (0.59) at −0.35 eV. Within 1.5 eV of the Fermi level it is lowest (0.34) at +1.30 eV.", "The remaining notes are on the crystal's structure and ground state.", "The crystal's relaxation moved far from the starting structure."]}, "run_times": {"this_property": ["Our DFT code, r²SCAN single point with density of states, 2 runs (14 atoms, 9×9×9 k-mesh, 16×16×16 k-mesh for the density of states): 2.8 to 3.6 min each on 16 vCPUs (AMD EPYC).", "Of these, the runs added for the analysis of the shells (methods run: r²SCAN) used 45 vCPU-minutes.", "Of these, the runs added for the analysis of the Fermi level (methods run: r²SCAN) used 58 vCPU-minutes.", "A calculation may also rest on runs that weren't added for it."]}}